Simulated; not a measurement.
{"formula": "Fr2P2S6", "space_group": "Immm", "property": "effective masses", "method": {"name": "r²SCAN+rVV10 without spin–orbit coupling or phonons, as the bare bands' conductivity masses, averaged over each edge's carriers at 300 K", "program": "The DFT code and BoltzTraP2 26.3.1", "known_error": "In our tests against HSE06 with spin–orbit coupling, r²SCAN's mean masses were 8% off for the electrons of 12 semiconductors and 13% off for the holes of nine, which were mostly too light."}, "notes": ["A carrier's mass is the harmonic mean over directions.", "The distance to the next band is the least at one k-point, among the states within 0.1 eV of the edge.", "Coordinates of k are in the reciprocal axes of the conventional cell.", "The remaining notes are on the crystal's structure and ground state.", "Nearly all the compounds of Fr from which the hull is built are copies of like elements' compounds, so a missing competing phase is likelier than usual.", "The gap in r²SCAN+rVV10 is typically 20 to 30% too narrow, by our tests."], "values": {"electron_mass_mₑ": 1.5, "electron_masses_by_direction_mₑ": {"along c": 0.93, "along a": 1.5, "along b": 5.4}, "electron_density_of_states_mass_mₑ": 3.4, "effective_density_of_conduction_states_at_300_K_per_cm3": 1.6e+20, "conduction_bottom_at": "zone-boundary point k = (0, 0.5, 0.5)", "distance_to_the_next_conduction_band_eV": 0.67, "hole_mass_mₑ": 2.2, "hole_masses_by_direction_mₑ": {"along a": 1.1, "along c": 3.2, "along b": 9.4}, "hole_density_of_states_mass_mₑ": 4.4, "effective_density_of_valence_states_at_300_K_per_cm3": 2.3e+20, "valence_top_at": "near k = (0, 0, 0.28)", "distance_to_the_next_valence_band_eV": 0.1}, "structure": {"cell": {"a": 7.252, "b": 8.924, "c": 9.582}, "sites": [["Fr", "4g", 0, 0.2648, 0], ["P", "4i", 0, 0, 0.3447], ["S", "4h", 0, 0.1747, 0.5], ["S", "8m", 0.2339, 0, 0.2393]], "relaxed_in": "r²SCAN+rVV10", "starting_structure": "a guess, made by putting other elements into another crystal's structure, with its cell estimated from like compounds, by learned potentials and a fit to DFT's volumes"}, "ground_state": {"method": "r²SCAN+rVV10", "program": "dft", "energy_above_hull_meV_per_atom": 0, "magnetic_order": "none"}, "run_times": {"this_property": ["r²SCAN+rVV10 single point with band energies, 2 runs (10 atoms, 32 k-points): 18 s (bands at 1 k-point) and 26 s (bands at 38 k-points) on 4 vCPUs (Intel Xeon).", "r²SCAN+rVV10 single point with band energies, 4 runs (10 atoms, 32 k-points): from 9 s (bands at 200 k-points) to 31 s (bands at 257 k-points) on 16 vCPUs, summing to 76 s.", "BoltzTraP2, band interpolation and Boltzmann transport (10 atoms, 4 bands, 471 irreducible k-points): 4 s on 4 vCPUs (Intel Xeon).", "Together these used 23 vCPU-minutes."]}}